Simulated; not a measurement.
{"material": "P6₃/mcm Ti₅Si₃(0001) on F-43m GaP(111)B", "family": "metals on semiconductors and insulators", "design": {"substrate": "GaP", "film": "Ti5Si3", "fit": 1}, "method": "One abrupt interface between two stoichiometric slabs in vacuum, at 0 K, with the film strained to the substrate. Each crystal was relaxed beforehand in r²SCAN+rVV10 in VASP. The learned potential PET-MAD ranked its faces and endings, and with D3 chose the arrangement, and but for a ferromagnet set the film's thinning and inner displacements and each slab's far face, which DFT holds as they are. r²SCAN+rVV10 in our DFT code (PAW, 480 eV, dipole correction) relaxed up to 6 Å on each side of the interface, and the same atoms of each slab alone, for up to three pairs of endings. The values are those of the pair with the highest work of separation less what its two cuts cost in the potential. Band edges are those of the unstrained bulk crystals in HSE06, plus any spin–orbit shift from r²SCAN in VASP, lined up by the atoms' potentials in each slab's middle, and followed to the interface along any field there.", "check_against_measurements": {"summary": "The barriers were compared with published measurements on 249 pairs, whatever face was measured and with a pair's two barriers related by its measured gap, and were 0.45 eV off for electrons and 0.53 for holes (root mean square), with the largest misses on wide gaps. Their differences between two substrates under one metal beat predicting none, though for electrons only narrowly without the gaps of over 5 eV, but those between two metals on one substrate didn't: they were 0.44 eV off against 0.38, though 70% of those measured at 0.2 eV or more had the right sign. The works were compared with those of 62 pairs, mostly from liquid drops on ceramics or glass and then raised by 28% (the median by which the solid metals' calculated surface energies exceed their liquids' measured surface tensions), and were 0.76 J/m² too high on average, most of all on nitrides, SiC and diamond, and their differences were worse than predicting none (1.04 against 0.54 J/m²). The dipole is unchecked. Where two metals' barriers were calculated to differ by 0.65 eV or more, the measured difference was typically a third of that, so a ranking of metals is the calculation's, and may not hold in real contacts. The 25 electron barriers that were calculated at 0.6 eV or less, with 1.5 eV or more for holes, were 0.5 eV too low on average. About a fifth of the library was added after this comparison: most of its magnets, ordered alloys and semimetals, every crystal of over 24 atoms, and those with Pr, Nd or a noble gas. Eleven electron barriers with those metals, seven of them Cr's, were then 0.77 eV off, or 0.43 without Cr on BN, which was 2.2 eV too low. Three more were stopped unfinished.", "properties": {"electron barrier": {"bar": "missed, with an error in a change of substrate of 0.63 eV, against a bar of 0.40 and 1.31 for predicting no change", "least_change_taken_as_resolved": "0.65 eV"}, "hole barrier": {"bar": "missed, with an error in a change of substrate of 0.80 eV, against a bar of 0.40 and 1.71 for predicting no change", "least_change_taken_as_resolved": "0.8 eV"}}, "failed": {"a barrier's change between two metals on one substrate": "an error of 0.44 eV, against a bar of 0.40 and 0.38 for predicting no change", "work of separation": "an error in a change of 1.04 J/m², against a bar of 0.45 and 0.54 for predicting no change"}}, "warnings": ["Nothing tests whether the two crystals would react, or whether this interface could be grown. Other faces, endings or oxygen contents can give very different values."], "caution": "Some of these results are doubtful; see the notes after them.", "substrate": {"formula": "GaP", "space_group": "F-43m", "lattice_lengths_A": [5.434, 5.434, 5.434], "face": "(111)B", "cells_in_the_ending": 4, "outer_planes_before_relaxing": "P₃, Ga₄ at 0.8 Å", "hse06_gap_eV": 2.21, "spin_orbit_coupling_included": true, "bare_ionisation_energy_eV": 6.5, "bare_electron_affinity_eV": 4.29}, "film": {"formula": "Ti5Si3", "space_group": "P6_3/mcm", "lattice_lengths_A": [7.44, 7.44, 5.104], "face": "(0001)", "cells_in_the_ending": 1, "outer_planes_before_relaxing": "Ti₂, Ti₃Si₃ at 1.3 Å, Ti₂ at 2.6 Å", "bare_work_function_eV": 3.03}, "fit": "1 cell of Ti₅Si₃(0001) on 4 of GaP(111)B, with [2-1-10] along [10-1], in 51.2 Å² and 104 atoms; the film is strained by +3.3% and +3.3% in the plane and −1.3% along its normal", "values": {"electron_barrier_eV": 1.26, "hole_barrier_eV": 0.95, "work_of_separation_J_per_m2": 2.96, "shortest_distance_across_A": 2.39, "interface_dipole_eV": -2.52}, "standard_errors": {}, "definitions": {"electron_barrier_eV": "The substrate's conduction edge less the Fermi level.", "hole_barrier_eV": "The Fermi level less the substrate's valence edge.", "work_of_separation_J_per_m2": "The energy to part the interface into two relaxed slabs, with the film still strained.", "shortest_distance_across_A": "The shortest distance between an atom of the substrate and one of the film.", "interface_dipole_eV": "How far joining raises the film's levels against the substrate's, from where a common vacuum level puts them."}, "search": ["the learned potential PET-MAD, with D3's dispersion, relaxed 64 placings of 6 pairs of endings, and has a work of separation of 2.96 J/m² for this one", "GaP(111)B is made neutral by a partly filled outer plane, and ends, before relaxing and in 4 cells of its face, in P₃, Ga₄ at 0.8 Å", "Ti₅Si₃ ends, before relaxing and in one cell of its face, in Ti₂, Ti₃Si₃ at 1.3 Å, Ti₂ at 2.6 Å"], "other_endings": ["in the same DFT with GaP ending in Ga, P₄ at 2.4 Å, which ranks 0.40 J/m² behind: electron barrier 1.41 eV, hole barrier 0.80 eV, dipole −1.35 eV and work of separation 2.42 J/m²", "in the same DFT with GaP ending in Ga, P₄ at 2.4 Å and Ti₅Si₃ ending in Ti, Ti₃Si₃ at 1.3 Å, Ti₂ at 2.6 Å, which ranks 0.50 J/m² behind: electron barrier 1.08 eV, hole barrier 1.13 eV, dipole −0.67 eV and work of separation 2.34 J/m²"], "bonding": "shortest distance across 2.39 Å (Si–P, the film's atom first); contacts within 1.17 times their covalent radii and 0.7 Å of both atoms' shortest: Si–P 2.0 per nm² at 2.39 Å, Ti–Ga 13.7 per nm² at 2.40–3.18 Å, Ti–P 17.6 per nm² at 2.43–2.72 Å", "structure": {"cell_A": [[7.685, 0.0, 0.0], [-3.843, 6.656, 0.0], [0.0, 0.0, 50.4]], "symbols": "P Ga Ga Ga Ga P P P P Ga Ga Ga Ga P P P P Ga Ga Ga Ga P P P P Ga Ga Ga Ga P P P P Ga Ga Ga Ga P P P P Ga Ga Ga Ga P P P P Ga Ga Ga Ga P P P P Ga Ga Ga Ga P P P Ti Ti Ti Si Si Si Ti Ti Ti Ti Ti Si Si Si Ti Ti Ti Ti Ti Si Si Si Ti Ti Ti Ti Ti Si Si Si Ti Ti Ti Ti Ti Si Si Si Ti Ti", "substrate_atoms": 64, "positions_from_the_learned_potential_A": [[3.84, 4.44, 6.86], [2.14, 5.43, 8.38], [3.85, 2.47, 8.38], [-2.14, 5.43, 8.39], [0.0, 2.23, 9.18], [5.75, 3.34, 9.48], [3.84, 6.65, 9.47], [1.94, 3.34, 9.47], [3.84, 0.0, 8.85], [-0.0, 0.02, 11.81], [-1.9, 3.32, 11.81], [3.84, 0.0, 11.4], [1.91, 3.32, 11.81], [0.0, 4.5, 12.47], [1.97, 1.08, 12.47], [3.84, 4.44, 12.51], [5.71, 1.08, 12.47], [1.92, 1.11, 14.83], [-0.0, 4.44, 14.83], [5.76, 1.11, 14.83], [3.84, 4.44, 14.83], [1.92, 5.55, 15.62], [3.84, 2.22, 15.62], [-1.92, 5.55, 15.62], [0.0, 2.22, 15.62], [3.84, 2.22, 17.97], [1.92, 5.55, 17.97], [-0.0, 2.22, 17.97], [-1.92, 5.55, 17.97], [-0.0, 0.0, 18.76], [-1.92, 3.33, 18.76], [3.84, 0.0, 18.76], [1.92, 3.33, 18.76], [-1.92, 3.33, 21.11], [-0.0, 0.0, 21.11], [1.92, 3.33, 21.11], [3.84, 0.0, 21.11], [1.92, 1.11, 21.89], [-0.0, 4.44, 21.89], [5.76, 1.11, 21.89], [3.84, 4.44, 21.89], [0.0, 4.44, 24.25], [1.92, 1.11, 24.25], [3.84, 4.44, 24.25], [5.76, 1.11, 24.25], [3.84, 2.22, 25.03], [1.92, 5.55, 25.03], [-0.0, 2.22, 25.03], [-1.92, 5.55, 25.03], [1.89, 5.62, 27.35], [3.99, 2.17, 27.41], [-1.93, 5.55, 27.43], [-0.06, 2.21, 27.33], [-1.84, 3.35, 28.34], [7.63, 0.03, 28.22], [1.98, 3.31, 27.81], [-0.02, 6.64, 28.29], [7.19, 0.16, 30.58], [-1.18, 3.55, 30.73], [-0.26, 6.31, 30.7], [1.45, 3.36, 29.94], [1.64, 1.08, 31.42], [3.07, 4.58, 31.47], [5.29, 1.01, 31.81], [3.26, 1.0, 43.43], [6.04, 2.61, 43.44], [2.2, 6.05, 43.43], [0.4, 1.0, 43.54], [-0.21, 5.09, 43.53], [3.63, 3.57, 43.54], [-2.57, 5.44, 42.54], [1.27, 3.22, 42.54], [7.01, 1.0, 41.06], [0.32, 6.01, 41.06], [4.16, 2.65, 41.06], [2.08, 1.0, 41.11], [-1.06, 3.63, 41.11], [2.79, 5.03, 41.1], [1.27, 3.22, 39.86], [-2.57, 5.44, 39.86], [3.19, 0.99, 38.59], [6.07, 2.67, 38.59], [2.23, 6.0, 38.59], [0.44, 1.0, 38.59], [-0.24, 5.05, 38.59], [3.61, 3.61, 38.59], [-2.57, 5.44, 37.34], [1.27, 3.21, 37.34], [7.02, 1.0, 36.1], [0.32, 6.01, 36.11], [4.16, 2.65, 36.09], [2.1, 0.99, 36.06], [-1.07, 3.61, 36.04], [2.78, 5.05, 36.09], [1.3, 3.21, 34.83], [-2.59, 5.44, 34.79], [3.2, 1.0, 33.53], [6.08, 2.68, 33.51], [2.25, 5.97, 33.57], [0.47, 1.01, 33.66], [-0.25, 5.04, 33.73], [3.61, 3.6, 33.61], [-2.42, 5.39, 32.19], [1.14, 3.32, 32.32]], "relaxed_positions_A": [[3.84, 4.44, 6.86], [2.14, 5.43, 8.38], [3.85, 2.47, 8.38], [-2.14, 5.43, 8.39], [0.0, 2.23, 9.18], [5.75, 3.34, 9.48], [3.84, 6.65, 9.47], [1.94, 3.34, 9.47], [3.84, 0.0, 8.85], [-0.0, 0.02, 11.81], [-1.9, 3.32, 11.81], [3.84, 0.0, 11.4], [1.91, 3.32, 11.81], [0.0, 4.5, 12.47], [1.97, 1.08, 12.47], [3.84, 4.44, 12.51], [5.71, 1.08, 12.47], [1.92, 1.11, 14.83], [0.0, 4.44, 14.83], [5.76, 1.11, 14.83], [3.84, 4.44, 14.83], [1.92, 5.55, 15.62], [3.84, 2.22, 15.62], [-1.92, 5.55, 15.62], [0.0, 2.22, 15.62], [3.84, 2.22, 17.97], [1.92, 5.55, 17.97], [0.0, 2.22, 17.97], [-1.92, 5.55, 17.97], [0.0, 0.0, 18.76], [-1.92, 3.33, 18.76], [3.84, 0.0, 18.76], [1.92, 3.33, 18.76], [-1.92, 3.33, 21.11], [0.0, 0.0, 21.11], [1.92, 3.33, 21.11], [3.84, 0.0, 21.11], [1.92, 1.11, 21.89], [0.0, 4.44, 21.89], [5.76, 1.11, 21.89], [3.84, 4.44, 21.89], [0.0, 4.44, 24.25], [1.92, 1.11, 24.25], [3.84, 4.44, 24.25], [5.76, 1.11, 24.25], [3.84, 2.22, 25.03], [1.92, 5.55, 25.03], [0.0, 2.22, 25.03], [-1.92, 5.55, 25.03], [1.88, 5.62, 27.36], [3.98, 2.2, 27.43], [-1.94, 5.54, 27.43], [-0.07, 2.22, 27.34], [-1.85, 3.36, 28.37], [7.62, 0.03, 28.23], [1.96, 3.31, 27.84], [-0.03, 6.66, 28.26], [7.2, 0.18, 30.6], [-1.12, 3.66, 30.75], [-0.28, 6.3, 30.64], [1.44, 3.34, 29.98], [1.7, 1.09, 31.37], [3.08, 4.58, 31.49], [5.29, 0.99, 31.79], [3.27, 0.98, 43.47], [6.05, 2.59, 43.47], [2.21, 6.03, 43.46], [0.41, 0.98, 43.57], [-0.21, 5.06, 43.56], [3.64, 3.55, 43.57], [-2.57, 5.42, 42.57], [1.28, 3.2, 42.57], [7.02, 0.98, 41.09], [0.33, 5.99, 41.09], [4.17, 2.62, 41.09], [2.09, 0.98, 41.14], [-1.05, 3.61, 41.14], [2.8, 5.01, 41.13], [1.28, 3.2, 39.9], [-2.57, 5.41, 39.89], [3.2, 0.97, 38.62], [6.08, 2.64, 38.62], [2.24, 5.97, 38.62], [0.45, 0.98, 38.62], [-0.23, 5.03, 38.62], [3.61, 3.58, 38.62], [-2.56, 5.41, 37.36], [1.28, 3.19, 37.37], [7.02, 0.98, 36.14], [0.32, 5.97, 36.14], [4.17, 2.62, 36.12], [2.1, 0.97, 36.06], [-1.06, 3.6, 36.04], [2.78, 5.03, 36.11], [1.3, 3.2, 34.87], [-2.6, 5.42, 34.83], [3.19, 0.97, 33.51], [6.1, 2.66, 33.48], [2.26, 5.96, 33.6], [0.46, 0.99, 33.68], [-0.26, 5.01, 33.74], [3.62, 3.58, 33.59], [-2.44, 5.42, 32.23], [1.22, 3.28, 32.37]], "largest_force_eV_per_A": 0.028}, "notes_on_the_results": {"known_limit": "The crystals have begun to react or mix, which the values include, where atoms have lost at least half of their shortest bonds to their own crystal and are bonded to the other: 1 Ga of GaP (from P to Ti). Against measurements of liquid metals on crystals with a gap, this method's works of separation did worse than predicting no change. They are those of ideal, clean faces, and can be many times the measured ones, above all on diamond, SiC and nitrides. Where a line on other endings gives only their values, their warnings weren't printed. Such an ending may have a field, charge in its bands, next to no gap or rearranged atoms, as about half of those in a test of junctions did. Our DFT code often warns that a k-mesh, which is shifted off Γ, lacks the crystal's symmetry. For 107 bulk crystals with that warning, the HSE06 gaps were within 0.1 eV of VASP's. Its effect on the slabs is untested.", "warnings": ["Alone, the slab of GaP has states deep in its gap, as a face that isn't fully reconstructed does. Its bare levels, the dipole and the work may therefore be far from a real surface's."]}, "run_times": ["structure search with the learned potential PET-MAD and D3 (104 atoms): 338 s on 16 vCPUs (AMD EPYC).", "r²SCAN+rVV10 potentials and edges of a bulk crystal in our DFT code (2 atoms): 3 s on 16 vCPUs (AMD EPYC).", "HSE06 band edges of a bulk crystal in our DFT code (2 atoms): 8 s on 16 vCPUs (Intel Xeon).", "r²SCAN+rVV10 relaxation of a slab in our DFT code, 7 runs (40 to 104 atoms): 84 to 540 s each on 16 vCPUs (AMD EPYC, Intel Xeon).", "r²SCAN+rVV10 single point of a slab in our DFT code, 3 runs (104 atoms): 164 to 182 s each on 60 vCPUs (AMD EPYC).", "r²SCAN+rVV10 single point of a slab in our DFT code, 4 runs (40 to 64 atoms): 35 to 108 s each on 16 vCPUs (AMD EPYC, Intel Xeon)."]}